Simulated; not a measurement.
{"series": "Diffusion of C in place of Si, with one Si vacancy, along grain boundaries of NiSi2 (fluorite)", "what_changes": "the boundary", "about": "These values are gathered from the members' own records, and the series may have further members that aren't given here. A pair of members is compared in the methods that have both. The methods disagree on it if two put it in opposite orders, each by more than any stated margin, and it's otherwise too close to tell if one is within that margin. Signs are counted likewise. A percentage is null where the mean size is within the margin. Agreement between methods doesn't show that they're right.", "quantities": [{"quantity": "migration barrier in the easiest direction, in eV", "methods_and_checks": ["r²SCAN forms and saddles in the DFT code, from a learned potential's search, with the other methods as single points on those structures, scaled to their own lattices. They're at 0 K, with one defect in a small periodic cell. Each migration barrier counts from the lowest state in its own cell, so a boundary that binds the mover can have a higher one than the crystal and still carry more. A migration barrier leaves out the cost of forming the defect. Antisites weren't sought beside a guest, while one of the host's own defects stands for any small group that was found with that atom less or more. Too few measurements could be compared to pass or fail our migration barriers in conducting compounds. The mean error of r²SCAN was 1.56 eV for 3 loosely measured activation energies of guests in films of TiN (205% of their size, with all of ours too high). Such measurements disagree widely, and a film may have open gaps between its grains. "], "members": [{"member": "Σ3 (111)[1-10] symmetric tilt boundary", "note": "In the perfect crystal its lowest form is Ni on Si and an empty site of Si, which in r²SCAN is 1.29 eV under the lowest listed one with no antisite.", "r²SCAN": 1.26, "PBEsol": 1.18, "RPBE": 1.13}, {"member": "Σ11 (113)[1-10] symmetric tilt boundary", "note": "At the boundary its lowest form is C on Ni, Ni on Si and an empty site of Si, which in r²SCAN is 1.29 eV under the lowest listed one with no antisite. In the perfect crystal its lowest form is Ni on Si and an empty site of Si, which in r²SCAN is 1.29 eV under the lowest listed one with no antisite. For C in place of Si, with one Si vacancy, at the boundary: its lowest form has an atom on another element's site, and might come apart. Such forms weren't sought systematically, so other cells may have one that was missed. In r²SCAN, at the relaxations' settings, it lies 0.29 eV under the lowest relaxed form with none, from which its barriers would be that much lower. The relaxed hops of its routes don't pass that form, so its barriers assume equilibrium between the forms, and leaving it may take more.", "r²SCAN": 2.07, "PBEsol": 1.75, "RPBE": 2.0}, {"member": "Σ5 (310)[001] symmetric tilt boundary", "note": "In the perfect crystal its lowest form is Ni on Si and an empty site of Si, which in r²SCAN is 1.29 eV under the lowest listed one with no antisite. At the boundary a lone Si vacancy's lowest form has antisites in r²SCAN. Those weren't sought systematically beside the guest, so the pair may be only metastable, and its values don't compare with that vacancy's.", "r²SCAN": 2.28, "PBEsol": 2.16, "RPBE": 1.9}, {"member": "Σ5 (210)[001] symmetric tilt boundary", "note": "In the perfect crystal its lowest form is Ni on Si and an empty site of Si, which in r²SCAN is 1.29 eV under the lowest listed one with no antisite.", "r²SCAN": 2.27, "PBEsol": 1.81, "RPBE": 1.98}], "agreement": {"margin": 0.05, "all methods": {"on_each_member's_sign": {"agree": 4, "disagree": 0}, "on_each_pair's_order": {"agree": 3, "disagree": 2, "too_close_to_tell": 1}}, "PBEsol against r²SCAN": {"on_each_member's_sign": {"agree": 4, "disagree": 0}, "on_each_pair's_order": {"agree": 5, "disagree": 0, "too_close_to_tell": 1}, "mean_difference": -0.245, "mean_absolute_difference_as_percent_of_the_mean_size": 12.4, "mean_absolute_difference_in_changes_between_members_as_percent_of_their_mean_size": 41.1}, "RPBE against r²SCAN": {"on_each_member's_sign": {"agree": 4, "disagree": 0}, "on_each_pair's_order": {"agree": 3, "disagree": 1, "too_close_to_tell": 2}, "mean_difference": -0.217, "mean_absolute_difference_as_percent_of_the_mean_size": 11.0, "mean_absolute_difference_in_changes_between_members_as_percent_of_their_mean_size": 33.4}}}, {"quantity": "segregation energy of the lowest state, in eV (negative where it's bound)", "methods_and_checks": ["r²SCAN forms and saddles in the DFT code, from a learned potential's search, with the other methods as single points on those structures, scaled to their own lattices. They're at 0 K, with one defect in a small periodic cell. Each migration barrier counts from the lowest state in its own cell, so a boundary that binds the mover can have a higher one than the crystal and still carry more. A migration barrier leaves out the cost of forming the defect. Antisites weren't sought beside a guest, while one of the host's own defects stands for any small group that was found with that atom less or more. Too few measurements could be compared to pass or fail our migration barriers in conducting compounds. The mean error of r²SCAN was 1.56 eV for 3 loosely measured activation energies of guests in films of TiN (205% of their size, with all of ours too high). Such measurements disagree widely, and a film may have open gaps between its grains. "], "members": [{"member": "Σ3 (111)[1-10] symmetric tilt boundary", "note": "In the perfect crystal its lowest form is Ni on Si and an empty site of Si, which in r²SCAN is 1.29 eV under the lowest listed one with no antisite. For C in place of Si, with one Si vacancy, in the perfect crystal: its lowest form has an atom on another element's site, and might come apart. Such forms weren't sought systematically, so other cells may have one that was missed. In r²SCAN, at the relaxations' settings, it lies 0.67 eV under the lowest relaxed form with none, from which its barriers would be that much lower. Its routes don't pass that form, so its barriers assume equilibrium between the forms, and leaving it may take more.", "r²SCAN": 1.34, "PBEsol": 1.01, "RPBE": 0.64}, {"member": "Σ11 (113)[1-10] symmetric tilt boundary", "note": "At the boundary its lowest form is C on Ni, Ni on Si and an empty site of Si, which in r²SCAN is 1.29 eV under the lowest listed one with no antisite. In the perfect crystal its lowest form is Ni on Si and an empty site of Si, which in r²SCAN is 1.29 eV under the lowest listed one with no antisite. For C in place of Si, with one Si vacancy, at the boundary: its lowest form has an atom on another element's site, and might come apart. Such forms weren't sought systematically, so other cells may have one that was missed. In r²SCAN, at the relaxations' settings, it lies 0.29 eV under the lowest relaxed form with none, from which its barriers would be that much lower. The relaxed hops of its routes don't pass that form, so its barriers assume equilibrium between the forms, and leaving it may take more. For C in place of Si, with one Si vacancy, in the perfect crystal: its lowest form has an atom on another element's site, and might come apart. Such forms weren't sought systematically, so other cells may have one that was missed. In r²SCAN, at the relaxations' settings, it lies 0.67 eV under the lowest relaxed form with none, from which its barriers would be that much lower. Its routes don't pass that form, so its barriers assume equilibrium between the forms, and leaving it may take more.", "r²SCAN": -1.61, "PBEsol": -1.58, "RPBE": -1.83}, {"member": "Σ5 (310)[001] symmetric tilt boundary", "note": "In the perfect crystal its lowest form is Ni on Si and an empty site of Si, which in r²SCAN is 1.29 eV under the lowest listed one with no antisite. For C in place of Si, with one Si vacancy, in the perfect crystal: its lowest form has an atom on another element's site, and might come apart. Such forms weren't sought systematically, so other cells may have one that was missed. In r²SCAN, at the relaxations' settings, it lies 0.67 eV under the lowest relaxed form with none, from which its barriers would be that much lower. Its routes don't pass that form, so its barriers assume equilibrium between the forms, and leaving it may take more. At the boundary a lone Si vacancy's lowest form has antisites in r²SCAN. Those weren't sought systematically beside the guest, so the pair may be only metastable, and its values don't compare with that vacancy's.", "r²SCAN": -1.38, "PBEsol": -1.31, "RPBE": -1.31}, {"member": "Σ5 (210)[001] symmetric tilt boundary", "note": "In the perfect crystal its lowest form is Ni on Si and an empty site of Si, which in r²SCAN is 1.29 eV under the lowest listed one with no antisite. For C in place of Si, with one Si vacancy, in the perfect crystal: its lowest form has an atom on another element's site, and might come apart. Such forms weren't sought systematically, so other cells may have one that was missed. In r²SCAN, at the relaxations' settings, it lies 0.67 eV under the lowest relaxed form with none, from which its barriers would be that much lower. Its routes don't pass that form, so its barriers assume equilibrium between the forms, and leaving it may take more.", "r²SCAN": -1.75, "PBEsol": -1.5, "RPBE": -1.7}], "agreement": {"margin": 0.05, "all methods": {"on_each_member's_sign": {"agree": 4, "disagree": 0}, "on_each_pair's_order": {"agree": 5, "disagree": 1}}, "PBEsol against r²SCAN": {"on_each_member's_sign": {"agree": 4, "disagree": 0}, "on_each_pair's_order": {"agree": 5, "disagree": 1}, "mean_difference": 0.005, "mean_absolute_difference_as_percent_of_the_mean_size": 11.2, "mean_absolute_difference_in_changes_between_members_as_percent_of_their_mean_size": 18.7}, "RPBE against r²SCAN": {"on_each_member's_sign": {"agree": 4, "disagree": 0}, "on_each_pair's_order": {"agree": 5, "disagree": 1}, "mean_difference": -0.2, "mean_absolute_difference_as_percent_of_the_mean_size": 17.1, "mean_absolute_difference_in_changes_between_members_as_percent_of_their_mean_size": 27.2}}}, {"quantity": "migration barrier in the easiest direction less the perfect crystal's, in eV", "methods_and_checks": ["r²SCAN forms and saddles in the DFT code, from a learned potential's search, with the other methods as single points on those structures, scaled to their own lattices. They're at 0 K, with one defect in a small periodic cell. Each migration barrier counts from the lowest state in its own cell, so a boundary that binds the mover can have a higher one than the crystal and still carry more. A migration barrier leaves out the cost of forming the defect. Antisites weren't sought beside a guest, while one of the host's own defects stands for any small group that was found with that atom less or more. Too few measurements could be compared to pass or fail our migration barriers in conducting compounds. The mean error of r²SCAN was 1.56 eV for 3 loosely measured activation energies of guests in films of TiN (205% of their size, with all of ours too high). Such measurements disagree widely, and a film may have open gaps between its grains. "], "members": [{"member": "Σ3 (111)[1-10] symmetric tilt boundary", "note": "In the perfect crystal its lowest form is Ni on Si and an empty site of Si, which in r²SCAN is 1.29 eV under the lowest listed one with no antisite. For C in place of Si, with one Si vacancy, in the perfect crystal: its lowest form has an atom on another element's site, and might come apart. Such forms weren't sought systematically, so other cells may have one that was missed. In r²SCAN, at the relaxations' settings, it lies 0.67 eV under the lowest relaxed form with none, from which its barriers would be that much lower. Its routes don't pass that form, so its barriers assume equilibrium between the forms, and leaving it may take more.", "r²SCAN": -0.16, "PBEsol": -0.26, "RPBE": -0.2}, {"member": "Σ11 (113)[1-10] symmetric tilt boundary", "note": "At the boundary its lowest form is C on Ni, Ni on Si and an empty site of Si, which in r²SCAN is 1.29 eV under the lowest listed one with no antisite. In the perfect crystal its lowest form is Ni on Si and an empty site of Si, which in r²SCAN is 1.29 eV under the lowest listed one with no antisite. For C in place of Si, with one Si vacancy, at the boundary: its lowest form has an atom on another element's site, and might come apart. Such forms weren't sought systematically, so other cells may have one that was missed. In r²SCAN, at the relaxations' settings, it lies 0.29 eV under the lowest relaxed form with none, from which its barriers would be that much lower. The relaxed hops of its routes don't pass that form, so its barriers assume equilibrium between the forms, and leaving it may take more. For C in place of Si, with one Si vacancy, in the perfect crystal: its lowest form has an atom on another element's site, and might come apart. Such forms weren't sought systematically, so other cells may have one that was missed. In r²SCAN, at the relaxations' settings, it lies 0.67 eV under the lowest relaxed form with none, from which its barriers would be that much lower. Its routes don't pass that form, so its barriers assume equilibrium between the forms, and leaving it may take more.", "r²SCAN": 0.65, "PBEsol": 0.31, "RPBE": 0.67}, {"member": "Σ5 (310)[001] symmetric tilt boundary", "note": "In the perfect crystal its lowest form is Ni on Si and an empty site of Si, which in r²SCAN is 1.29 eV under the lowest listed one with no antisite. For C in place of Si, with one Si vacancy, in the perfect crystal: its lowest form has an atom on another element's site, and might come apart. Such forms weren't sought systematically, so other cells may have one that was missed. In r²SCAN, at the relaxations' settings, it lies 0.67 eV under the lowest relaxed form with none, from which its barriers would be that much lower. Its routes don't pass that form, so its barriers assume equilibrium between the forms, and leaving it may take more. At the boundary a lone Si vacancy's lowest form has antisites in r²SCAN. Those weren't sought systematically beside the guest, so the pair may be only metastable, and its values don't compare with that vacancy's.", "r²SCAN": 0.85, "PBEsol": 0.71, "RPBE": 0.57}, {"member": "Σ5 (210)[001] symmetric tilt boundary", "note": "In the perfect crystal its lowest form is Ni on Si and an empty site of Si, which in r²SCAN is 1.29 eV under the lowest listed one with no antisite. For C in place of Si, with one Si vacancy, in the perfect crystal: its lowest form has an atom on another element's site, and might come apart. Such forms weren't sought systematically, so other cells may have one that was missed. In r²SCAN, at the relaxations' settings, it lies 0.67 eV under the lowest relaxed form with none, from which its barriers would be that much lower. Its routes don't pass that form, so its barriers assume equilibrium between the forms, and leaving it may take more.", "r²SCAN": 0.84, "PBEsol": 0.37, "RPBE": 0.65}], "agreement": {"margin": 0.05, "all methods": {"on_each_member's_sign": {"agree": 4, "disagree": 0}, "on_each_pair's_order": {"agree": 3, "disagree": 2, "too_close_to_tell": 1}}, "PBEsol against r²SCAN": {"on_each_member's_sign": {"agree": 4, "disagree": 0}, "on_each_pair's_order": {"agree": 5, "disagree": 0, "too_close_to_tell": 1}, "mean_difference": -0.263, "mean_absolute_difference_as_percent_of_the_mean_size": 42.0, "mean_absolute_difference_in_changes_between_members_as_percent_of_their_mean_size": 40.7}, "RPBE against r²SCAN": {"on_each_member's_sign": {"agree": 4, "disagree": 0}, "on_each_pair's_order": {"agree": 3, "disagree": 1, "too_close_to_tell": 2}, "mean_difference": -0.122, "mean_absolute_difference_as_percent_of_the_mean_size": 21.2, "mean_absolute_difference_in_changes_between_members_as_percent_of_their_mean_size": 32.6}}}, {"quantity": "activation energy of that mover's dilute flux in the easiest direction less the perfect crystal's, in eV (with the segregation energy counted)", "methods_and_checks": ["r²SCAN forms and saddles in the DFT code, from a learned potential's search, with the other methods as single points on those structures, scaled to their own lattices. They're at 0 K, with one defect in a small periodic cell. Each migration barrier counts from the lowest state in its own cell, so a boundary that binds the mover can have a higher one than the crystal and still carry more. A migration barrier leaves out the cost of forming the defect. Antisites weren't sought beside a guest, while one of the host's own defects stands for any small group that was found with that atom less or more. Too few measurements could be compared to pass or fail our migration barriers in conducting compounds. The mean error of r²SCAN was 1.56 eV for 3 loosely measured activation energies of guests in films of TiN (205% of their size, with all of ours too high). Such measurements disagree widely, and a film may have open gaps between its grains. "], "members": [{"member": "Σ3 (111)[1-10] symmetric tilt boundary", "note": "In the perfect crystal its lowest form is Ni on Si and an empty site of Si, which in r²SCAN is 1.29 eV under the lowest listed one with no antisite. For C in place of Si, with one Si vacancy, in the perfect crystal: its lowest form has an atom on another element's site, and might come apart. Such forms weren't sought systematically, so other cells may have one that was missed. In r²SCAN, at the relaxations' settings, it lies 0.67 eV under the lowest relaxed form with none, from which its barriers would be that much lower. Its routes don't pass that form, so its barriers assume equilibrium between the forms, and leaving it may take more.", "r²SCAN": 1.17, "PBEsol": 0.75, "RPBE": 0.44}, {"member": "Σ11 (113)[1-10] symmetric tilt boundary", "note": "At the boundary its lowest form is C on Ni, Ni on Si and an empty site of Si, which in r²SCAN is 1.29 eV under the lowest listed one with no antisite. In the perfect crystal its lowest form is Ni on Si and an empty site of Si, which in r²SCAN is 1.29 eV under the lowest listed one with no antisite. For C in place of Si, with one Si vacancy, at the boundary: its lowest form has an atom on another element's site, and might come apart. Such forms weren't sought systematically, so other cells may have one that was missed. In r²SCAN, at the relaxations' settings, it lies 0.29 eV under the lowest relaxed form with none, from which its barriers would be that much lower. The relaxed hops of its routes don't pass that form, so its barriers assume equilibrium between the forms, and leaving it may take more. For C in place of Si, with one Si vacancy, in the perfect crystal: its lowest form has an atom on another element's site, and might come apart. Such forms weren't sought systematically, so other cells may have one that was missed. In r²SCAN, at the relaxations' settings, it lies 0.67 eV under the lowest relaxed form with none, from which its barriers would be that much lower. Its routes don't pass that form, so its barriers assume equilibrium between the forms, and leaving it may take more.", "r²SCAN": -0.97, "PBEsol": -1.27, "RPBE": -1.16}, {"member": "Σ5 (310)[001] symmetric tilt boundary", "note": "In the perfect crystal its lowest form is Ni on Si and an empty site of Si, which in r²SCAN is 1.29 eV under the lowest listed one with no antisite. For C in place of Si, with one Si vacancy, in the perfect crystal: its lowest form has an atom on another element's site, and might come apart. Such forms weren't sought systematically, so other cells may have one that was missed. In r²SCAN, at the relaxations' settings, it lies 0.67 eV under the lowest relaxed form with none, from which its barriers would be that much lower. Its routes don't pass that form, so its barriers assume equilibrium between the forms, and leaving it may take more. At the boundary a lone Si vacancy's lowest form has antisites in r²SCAN. Those weren't sought systematically beside the guest, so the pair may be only metastable, and its values don't compare with that vacancy's."}, {"member": "Σ5 (210)[001] symmetric tilt boundary", "note": "In the perfect crystal its lowest form is Ni on Si and an empty site of Si, which in r²SCAN is 1.29 eV under the lowest listed one with no antisite. For C in place of Si, with one Si vacancy, in the perfect crystal: its lowest form has an atom on another element's site, and might come apart. Such forms weren't sought systematically, so other cells may have one that was missed. In r²SCAN, at the relaxations' settings, it lies 0.67 eV under the lowest relaxed form with none, from which its barriers would be that much lower. Its routes don't pass that form, so its barriers assume equilibrium between the forms, and leaving it may take more.", "r²SCAN": -0.9, "PBEsol": -1.13, "RPBE": -1.04}]}]}